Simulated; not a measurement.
{"series": "Reactions with SiF2 in the gas: insertion, at a precursor's Br", "what_changes": "the precursor, which may be a fragment of one or the product of its earlier exchanges, and may never have been made", "about": "These values are gathered from the members' own records, and the series may have further members that aren't given here. A pair of members is compared in the methods that have both. The methods disagree on it if two put it in opposite orders, each by more than any stated margin, and it's otherwise too close to tell if one is within that margin. Signs are counted likewise. A percentage is null where the mean size is within the margin. Agreement between methods doesn't show that they're right.", "quantities": [{"quantity": "the reaction's enthalpy at 298 K, in kJ/mol", "methods_and_checks": ["Single points in def2-TZVPD in PySCF, on ωB97X-D3(BJ) structures (or in a few cases ωB97X-V's) that the learned potential OrbMol-v2 proposed, with harmonic thermal terms. Each is one reaction of free molecules in the gas, which was listed by rule, and the pair may react faster in another way. Against measurements on small molecules, ωB97M-V missed three of our five marks. Its reaction enthalpies are off by 7 kJ/mol on average (8%) in 27 cases with no transition metal, which passed, and by 20 (24%) in 14 with one, which missed. Its 16 rates of abstraction are off threefold on average, which passed. Its 12 other rates are off twentyfold, and their changes between like cases by 106%, which missed. The worst are its only two of transition metals: Ti(NMe2)4 with NH3 is ten million times too slow, for no known reason, and Fe(CO)4 with H2, which changes spin, 20,000 times too fast. Its 20 activation energies are off by 7 kJ/mol (42%), which missed. In that order CCSD(T), which lacks that Ti case, is off by 6%, 16%, elevenfold, eightfold and 21%. Four more cases have no calculated rate. Nearly all the rates are of silanes and germanes, and none is of Mo, W, Ru, Rh or Ir, nor of an exchange between centres, a silylation, an addition to an oxo or a transfer of O."], "members": [{"note": "Its own record has doubts.", "ωB97M-V": -134.8, "PW6B95-D3(BJ)": -146.2, "PBE0-D3(BJ)": -160.9, "r²SCAN-D4": -168.8}, {"note": "Its own record has doubts.", "ωB97M-V": -131.6, "PW6B95-D3(BJ)": -133.0, "PBE0-D3(BJ)": -148.8, "r²SCAN-D4": -149.8}, {"note": "Its own record has doubts.", "ωB97M-V": -89.3, "PW6B95-D3(BJ)": -93.6, "PBE0-D3(BJ)": -107.7, "r²SCAN-D4": -105.9}, {"note": "Its own record has doubts.", "ωB97M-V": -131.4, "PW6B95-D3(BJ)": -137.2, "PBE0-D3(BJ)": -146.2, "r²SCAN-D4": -141.5}, {"note": "Its own record has doubts. ", "ωB97M-V": -68.8, "PW6B95-D3(BJ)": -80.2, "PBE0-D3(BJ)": -90.7, "r²SCAN-D4": -93.6}, {"note": "Its own record has doubts.", "ωB97M-V": -123.3, "PW6B95-D3(BJ)": -139.0, "PBE0-D3(BJ)": -156.0, "r²SCAN-D4": -162.1}, {"note": "Its own record has doubts.", "ωB97M-V": -104.9, "PW6B95-D3(BJ)": -116.5, "PBE0-D3(BJ)": -124.9, "r²SCAN-D4": -122.7}, {"ωB97M-V": -62.0, "PW6B95-D3(BJ)": -61.1, "PBE0-D3(BJ)": -73.9, "r²SCAN-D4": -67.0}, {"note": "Its own record has doubts.", "ωB97M-V": -149.2, "PW6B95-D3(BJ)": -156.9, "PBE0-D3(BJ)": -166.0, "r²SCAN-D4": -163.4}]}, {"quantity": "the enthalpy of the fastest path's highest saddle over the free reactants at 298 K, in kJ/mol", "methods_and_checks": ["Single points in def2-TZVPD in PySCF, on ωB97X-D3(BJ) structures (or in a few cases ωB97X-V's) that the learned potential OrbMol-v2 proposed, with harmonic thermal terms. Each is one reaction of free molecules in the gas, which was listed by rule, and the pair may react faster in another way. Against measurements on small molecules, ωB97M-V missed three of our five marks. Its reaction enthalpies are off by 7 kJ/mol on average (8%) in 27 cases with no transition metal, which passed, and by 20 (24%) in 14 with one, which missed. Its 16 rates of abstraction are off threefold on average, which passed. Its 12 other rates are off twentyfold, and their changes between like cases by 106%, which missed. The worst are its only two of transition metals: Ti(NMe2)4 with NH3 is ten million times too slow, for no known reason, and Fe(CO)4 with H2, which changes spin, 20,000 times too fast. Its 20 activation energies are off by 7 kJ/mol (42%), which missed. In that order CCSD(T), which lacks that Ti case, is off by 6%, 16%, elevenfold, eightfold and 21%. Four more cases have no calculated rate. Nearly all the rates are of silanes and germanes, and none is of Mo, W, Ru, Rh or Ir, nor of an exchange between centres, a silylation, an addition to an oxo or a transfer of O."], "members": [{"member": "BBr3 + SiF2 → BBr2SiBrF2", "note": "Its own record has doubts.", "ωB97M-V": 10.3, "PW6B95-D3(BJ)": 3.2, "PBE0-D3(BJ)": -5.0, "r²SCAN-D4": -3.9}, {"member": "MoBr4 + SiF2 → Mo(SiBrF2)Br3 (MoBr4 as a triplet) (Mo(SiBrF2)Br3 as a triplet)", "note": "Its own record has doubts.", "ωB97M-V": -61.4, "PW6B95-D3(BJ)": -71.4, "PBE0-D3(BJ)": -82.3, "r²SCAN-D4": -80.4}, {"member": "MoO2Br2 + SiF2 → MoO2(SiBrF2)Br", "note": "Its own record has doubts.", "ωB97M-V": 5.8, "PW6B95-D3(BJ)": -0.3, "PBE0-D3(BJ)": -2.6, "r²SCAN-D4": -1.4}, {"member": "SiBr4 + SiF2 → SiBr3SiBrF2", "note": "Its own record has doubts.", "ωB97M-V": 66.3, "PW6B95-D3(BJ)": 48.2, "PBE0-D3(BJ)": 38.4, "r²SCAN-D4": 37.9}], "agreement": {"margin": 4.0, "all methods": {"on_each_member's_sign": {"agree": 2, "disagree": 1, "too_close_to_tell": 1}, "on_each_pair's_order": {"agree": 5, "disagree": 0, "too_close_to_tell": 1}}, "PW6B95-D3(BJ) against ωB97M-V": {"on_each_member's_sign": {"agree": 2, "disagree": 0, "too_close_to_tell": 2}, "on_each_pair's_order": {"agree": 5, "disagree": 0, "too_close_to_tell": 1}, "mean_difference": -10.3, "mean_absolute_difference_as_percent_of_the_mean_size": 28.7, "mean_absolute_difference_in_changes_between_members_as_percent_of_their_mean_size": 10.0}, "PBE0-D3(BJ) against ωB97M-V": {"on_each_member's_sign": {"agree": 2, "disagree": 1, "too_close_to_tell": 1}, "on_each_pair's_order": {"agree": 5, "disagree": 0, "too_close_to_tell": 1}, "mean_difference": -18.1, "mean_absolute_difference_as_percent_of_the_mean_size": 50.4, "mean_absolute_difference_in_changes_between_members_as_percent_of_their_mean_size": 16.5}, "r²SCAN-D4 against ωB97M-V": {"on_each_member's_sign": {"agree": 2, "disagree": 0, "too_close_to_tell": 2}, "on_each_pair's_order": {"agree": 5, "disagree": 0, "too_close_to_tell": 1}, "mean_difference": -17.2, "mean_absolute_difference_as_percent_of_the_mean_size": 47.8, "mean_absolute_difference_in_changes_between_members_as_percent_of_their_mean_size": 17.6}}}]}